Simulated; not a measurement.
{"material": "P-6m2 ZrTe(10-10) on Fd-3m ZnRh₂O₄(100)", "family": "metals on semiconductors and insulators", "design": {"substrate": "ZnRh2O4", "film": "ZrTe", "fit": 1}, "method": "One abrupt interface between two stoichiometric slabs in vacuum, at 0 K, with the film strained to the substrate. Indices are on the axes of each space group's standard setting. Each crystal was relaxed beforehand in r²SCAN+rVV10 in VASP. The learned potential PET-MAD ranked its faces and endings, and with D3 chose the arrangement, and but for magnetic metals and some other magnets set the film's thinning and inner displacements and each slab's far face, which DFT holds as they are. r²SCAN+rVV10 in our DFT code (PAW, 480 eV, dipole correction) relaxed up to 6 Å on each side of the interface, and the same atoms of each slab alone, for up to three pairs of endings. The values are those of the pair with the highest work of separation less the cost of its two cuts, which is the potential's less what the bare slabs gain in DFT. Band edges are those of the unstrained bulk crystals in HSE06, plus any spin–orbit shift from r²SCAN in VASP, lined up by the atoms' potentials in each slab's middle, and followed to the interface along any field there.", "check_against_measurements": {"summary": "The barriers were compared with published measurements on 249 pairs, whatever face was measured and with a pair's two barriers related by its measured gap, and were 0.45 eV off for electrons and 0.53 for holes (root mean square), with the largest misses on wide gaps. Their differences between two substrates under one metal beat predicting none, though for electrons only narrowly without the gaps of over 5 eV, but those between two metals on one substrate didn't: they were 0.44 eV off against 0.38, though 70% of those measured at 0.2 eV or more had the right sign. The works were compared with those of 62 pairs, mostly from liquid drops on ceramics or glass and then raised by 28% (the median by which the solid metals' calculated surface energies exceed their liquids' measured surface tensions), and were 0.76 J/m² too high on average, most of all on nitrides, SiC and diamond, and their differences were worse than predicting none (1.04 against 0.54 J/m²). The dipole is unchecked. Where two metals' barriers were calculated to differ by 0.65 eV or more, the measured difference was typically a third of that, so a ranking of metals is the calculation's, and may not hold in real contacts. The 25 electron barriers that were calculated at 0.6 eV or less, with 1.5 eV or more for holes, were 0.5 eV too low on average. About a fifth of the library was added after this comparison: most of its magnets, ordered alloys and semimetals, every crystal of over 24 atoms, and those with Pr, Nd or a noble gas. Eleven electron barriers with those metals, seven of them Cr's, were then 0.77 eV off, or 0.43 without Cr on BN, which was 2.2 eV too low. Three more were stopped unfinished.", "properties": {"electron barrier": {"bar": "missed, with an error in a change of substrate of 0.63 eV, against a bar of 0.40 and 1.31 for predicting no change", "least_change_taken_as_resolved": "0.65 eV"}, "hole barrier": {"bar": "missed, with an error in a change of substrate of 0.80 eV, against a bar of 0.40 and 1.71 for predicting no change", "least_change_taken_as_resolved": "0.8 eV"}}, "failed": {"a barrier's change between two metals on one substrate": "an error of 0.44 eV, against a bar of 0.40 and 0.38 for predicting no change", "work of separation": "an error in a change of 1.04 J/m², against a bar of 0.45 and 0.54 for predicting no change"}}, "known_limit": "Against measurements of liquid metals on crystals with a gap, this method's works of separation did worse than predicting no change. They are those of ideal, clean faces, and can be many times the measured ones, above all on diamond, SiC and nitrides. Our DFT code often warns that a k-mesh, which is shifted off Γ, lacks the crystal's symmetry. For 107 bulk crystals with that warning, the HSE06 gaps were within 0.1 eV of VASP's. Its effect on the slabs is untested.", "warnings": ["Nothing tests how far the two crystals would react in time, or whether this interface could be grown. Other faces, endings or oxygen contents can give very different values."], "caution": "Some of these results are doubtful; see the notes after them.", "substrate": {"formula": "ZnRh2O4", "space_group": "Fd-3m", "lattice_lengths_A": [8.506, 8.506, 8.506], "face": "(100)", "cells_in_the_ending": 1, "outer_planes_before_relaxing": "RhO₂, Zn at 1.1 Å, Rh₂O₄ at 2.2 Å (the cut goes through a plane of Rh₂O₄, and leaves it partly filled, with RhO₂)", "on_the_relaxed_bare_face": "each element's outermost atom lies at a depth of 0.0 Å for O, 0.3 Å for Rh and 1.4 Å for Zn", "hse06_gap_eV": 2.93, "r2scan_rvv10_gap_without_spin_orbit_coupling_eV": 1.38, "spin_orbit_coupling_included": true, "bare_ionisation_energy_eV": 6.65, "bare_electron_affinity_eV": 3.72}, "film": {"formula": "ZrTe", "space_group": "P-6m2", "lattice_lengths_A": [3.785, 3.785, 3.873], "face": "(10-10)", "cells_in_the_ending": 1, "outer_planes_before_relaxing": "Te, Zr at 1.1 Å", "on_the_relaxed_bare_face": "each element's outermost atom lies at a depth of 0.0 Å for Te and 1.2 Å for Zr", "note": "The lattice lengths are the unstrained crystal's, and the bare levels the strained film's.", "bare_work_function_eV": 4.58}, "fit": "5 cells of ZrTe(10-10) on 2 of ZnRh₂O₄(100), with [2-423] along [001], in 72.3 Å² and 194 atoms; the film is strained by +0.5% and −1.8% in the plane and +0.9% along its normal", "values": {"electron_barrier_eV": 1.46, "hole_barrier_eV": 1.47, "work_of_separation_J_per_m2": 1.33, "shortest_distance_across_A": 1.93, "interface_dipole_eV": -0.6}, "standard_errors": {}, "definitions": {"electron_barrier_eV": "The substrate's conduction edge less the Fermi level.", "hole_barrier_eV": "The Fermi level less the substrate's valence edge.", "work_of_separation_J_per_m2": "The energy to part the interface into two relaxed slabs, with the film still strained.", "shortest_distance_across_A": "The shortest distance between an atom of the substrate and one of the film.", "interface_dipole_eV": "How far joining raises the film's levels against the substrate's, from where a common vacuum level puts them."}, "search": ["the learned potential PET-MAD, with D3's dispersion, relaxed 32 placings, and has a work of separation of 1.50 J/m² for this one", "ZnRh₂O₄ ends, before relaxing and in one cell of its face, in RhO₂, Zn at 1.1 Å, Rh₂O₄ at 2.2 Å (the cut goes through a plane of Rh₂O₄, and leaves it partly filled, with RhO₂)", "ZrTe ends, before relaxing and in one cell of its face, in Te, Zr at 1.1 Å"], "other_endings": [], "bonding": "shortest distance across 1.93 Å (Zr–O, the film's atom first); contacts within 1.17 times their covalent radii and 0.7 Å of both atoms' shortest: Zr–O 4.1 per nm² at 1.93–2.06 Å, Te–Rh 5.5 per nm² at 2.53–3.05 Å, Zr–Rh 1.4 per nm² at 2.65 Å, Te–Zn 1.4 per nm² at 2.93 Å", "structure": {"cell_A": [[6.014, 6.014, 0.0], [-6.014, 6.014, 0.0], [0.0, 0.0, 50.4]], "symbols": "O Rh O Zn O O Rh Rh O O Zn O O Rh Rh O O Zn O O Rh Rh O O Zn O O Rh Rh O O Zn O O Rh Rh O O Zn O O Rh Rh O O Zn O O Rh Rh O O Zn O O Rh Rh O O Zn O O Rh Rh O O Zn O O Rh Rh O O Zn O Rh O O Rh O Zn O O Rh Rh O O Zn O O Rh Rh O O Zn O O Rh Rh O O Zn O O Rh Rh O O Zn O O Rh Rh O O Zn O O Rh Rh O O Zn O O Rh Rh O O Zn O O Rh Rh O O Zn O O Rh Rh O O Zn O O Rh Rh O O Zn O Rh O Zr Te Zr Te Zr Te Zr Te Zr Te Zr Te Zr Te Zr Te Zr Te Zr Te Zr Te Zr Te Zr Te Zr Te Zr Te Zr Te Zr Te Zr Te Zr Te Zr Te", "substrate_atoms": 154, "positions_from_the_learned_potential_A": [[1.67, 3.44, 7.16], [0.31, 4.63, 7.51], [-1.19, 5.68, 7.62], [2.68, 2.93, 8.61], [-0.01, 7.3, 9.54], [0.01, 10.57, 9.5], [-1.49, 5.96, 9.49], [-4.57, 5.94, 9.53], [2.99, 4.58, 9.64], [-3.03, 7.33, 9.58], [-0.02, 2.85, 10.62], [-4.37, 6.02, 11.59], [-1.63, 6.02, 11.59], [-3.01, 7.51, 11.65], [3.01, 4.51, 11.66], [-1.64, 9.02, 11.74], [1.62, 3.0, 11.74], [6.0, 6.01, 12.71], [3.01, 4.39, 13.69], [-3.01, 7.63, 13.69], [1.5, 3.01, 13.78], [-1.5, 9.02, 13.78], [0.0, 1.62, 13.86], [0.0, 4.39, 13.86], [-3.01, 6.01, 14.84], [-1.39, 9.02, 15.82], [1.39, 3.01, 15.82], [-0.0, 4.51, 15.9], [0.0, 1.5, 15.9], [-4.63, 6.01, 15.99], [-1.39, 6.01, 15.99], [3.01, 3.01, 16.97], [-0.0, 7.4, 17.95], [-0.0, 10.64, 17.95], [-1.5, 6.01, 18.03], [-4.51, 6.01, 18.03], [3.01, 4.63, 18.11], [-3.01, 7.4, 18.11], [0.0, 3.01, 19.09], [-4.39, 6.01, 20.07], [-1.62, 6.01, 20.07], [-3.01, 7.52, 20.16], [3.01, 4.51, 20.16], [-1.62, 9.02, 20.24], [1.62, 3.01, 20.24], [0.0, 0.0, 21.22], [3.01, 4.39, 22.2], [-3.01, 7.63, 22.2], [1.5, 3.01, 22.28], [-1.5, 9.02, 22.28], [0.0, 1.62, 22.36], [0.0, 4.39, 22.36], [-3.01, 6.01, 23.35], [-1.39, 9.02, 24.33], [1.39, 3.01, 24.33], [-0.0, 10.53, 24.41], [-0.0, 1.5, 24.41], [-4.63, 6.01, 24.49], [-1.39, 6.01, 24.49], [3.01, 3.01, 25.46], [0.01, 7.38, 26.44], [-0.01, 10.62, 26.45], [-1.52, 6.02, 26.5], [-4.53, 5.98, 26.52], [3.0, 4.65, 26.69], [-3.05, 7.38, 26.5], [0.08, 3.02, 27.52], [-4.43, 5.93, 28.58], [-1.66, 6.06, 28.5], [-3.12, 7.51, 28.56], [3.0, 4.45, 28.68], [-1.67, 8.97, 28.55], [1.63, 3.02, 28.62], [0.01, 11.5, 29.66], [-3.05, 7.51, 30.44], [-1.45, 8.57, 30.58], [-0.45, 5.42, 31.01], [1.67, 9.45, 7.16], [0.31, 10.64, 7.51], [4.83, 5.68, 7.62], [2.68, 8.94, 8.61], [-0.01, 1.28, 9.54], [0.01, 4.56, 9.5], [4.53, 5.96, 9.49], [1.45, 5.94, 9.53], [-3.02, 4.58, 9.64], [2.98, 7.33, 9.58], [-0.02, 8.86, 10.62], [1.64, 6.02, 11.59], [4.38, 6.02, 11.59], [3.0, 7.51, 11.65], [-3.01, 4.51, 11.66], [-1.64, 3.0, 11.74], [1.62, 9.02, 11.74], [-0.01, 6.01, 12.71], [-3.01, 4.39, 13.69], [3.01, 7.63, 13.69], [1.5, 9.02, 13.78], [-1.5, 3.01, 13.78], [0.0, 7.63, 13.86], [0.0, 10.41, 13.86], [3.01, 6.01, 14.84], [-1.39, 3.01, 15.82], [1.39, 9.02, 15.82], [0.0, 10.53, 15.9], [0.0, 7.52, 15.9], [1.39, 6.01, 15.99], [4.63, 6.01, 15.99], [-3.01, 3.01, 16.97], [-0.0, 1.39, 17.95], [-0.0, 4.63, 17.95], [4.51, 6.01, 18.03], [1.5, 6.01, 18.03], [-3.01, 4.63, 18.11], [3.01, 7.4, 18.11], [-0.0, 9.02, 19.09], [1.62, 6.01, 20.07], [4.39, 6.01, 20.07], [3.01, 7.52, 20.16], [-3.01, 4.51, 20.16], [-1.62, 3.01, 20.24], [1.62, 9.02, 20.24], [0.0, 6.01, 21.22], [-3.01, 4.39, 22.2], [3.01, 7.63, 22.2], [1.5, 9.02, 22.28], [-1.5, 3.01, 22.28], [0.0, 7.63, 22.36], [0.0, 10.41, 22.36], [3.01, 6.01, 23.35], [-1.39, 3.01, 24.33], [1.39, 9.02, 24.33], [-0.0, 4.51, 24.41], [0.0, 7.52, 24.41], [1.39, 6.01, 24.49], [4.63, 6.01, 24.49], [3.01, 8.99, 25.5], [-0.01, 1.35, 26.44], [0.02, 4.67, 26.43], [4.52, 5.99, 26.57], [1.52, 6.03, 26.57], [-3.01, 4.63, 26.63], [3.04, 7.39, 26.73], [0.13, 9.0, 27.58], [1.67, 6.08, 28.64], [4.46, 5.93, 28.63], [3.16, 7.56, 28.73], [-2.95, 4.48, 28.65], [-1.53, 3.08, 28.61], [1.79, 8.97, 28.57], [-0.04, 6.55, 29.51], [3.73, 7.9, 30.82], [-1.27, 3.6, 30.72], [0.23, 9.7, 30.46], [2.05, 2.64, 43.24], [-2.76, 6.25, 42.41], [2.66, 4.45, 40.19], [-2.15, 8.06, 39.07], [2.05, 2.62, 36.86], [-2.67, 6.19, 35.82], [2.72, 4.28, 33.62], [-1.81, 7.88, 32.99], [-0.35, 7.45, 43.24], [0.85, 5.04, 42.41], [0.25, 9.26, 40.19], [1.46, 6.85, 39.07], [-0.29, 7.5, 36.93], [0.8, 5.04, 35.67], [0.57, 9.1, 32.26], [1.76, 6.51, 32.1], [3.26, 6.25, 43.24], [-1.55, 9.86, 42.41], [3.86, 8.06, 40.19], [5.06, 5.65, 39.07], [3.22, 6.29, 36.88], [-1.55, 9.92, 35.85], [-2.05, 2.16, 32.8], [5.18, 5.61, 32.46], [0.85, 11.06, 43.24], [2.05, 8.65, 42.41], [-4.56, 6.85, 40.19], [-3.36, 4.45, 39.07], [0.89, 11.09, 36.9], [2.04, 8.69, 35.46], [-4.45, 6.77, 33.69], [-3.31, 4.81, 31.83], [-1.56, 3.84, 43.24], [-0.35, 1.44, 42.41], [-0.95, 5.65, 40.19], [0.25, 3.24, 39.07], [-1.58, 3.76, 36.89], [-0.39, 1.43, 35.68], [-0.68, 5.19, 32.95], [0.94, 2.83, 31.91]], "relaxed_positions_A": [[1.67, 3.44, 7.16], [0.31, 4.63, 7.51], [-1.19, 5.68, 7.62], [2.68, 2.93, 8.61], [-0.01, 7.3, 9.54], [0.01, 10.57, 9.5], [-1.49, 5.96, 9.49], [-4.57, 5.94, 9.53], [2.99, 4.58, 9.64], [-3.03, 7.33, 9.58], [-0.02, 2.85, 10.62], [-4.37, 6.02, 11.59], [-1.63, 6.02, 11.59], [-3.01, 7.51, 11.65], [3.01, 4.51, 11.66], [-1.64, 9.02, 11.74], [1.62, 3.0, 11.74], [6.0, 6.01, 12.71], [3.01, 4.39, 13.69], [-3.01, 7.63, 13.69], [1.5, 3.01, 13.78], [-1.5, 9.02, 13.78], [0.0, 1.62, 13.86], [0.0, 4.39, 13.86], [-3.01, 6.01, 14.84], [-1.39, 9.02, 15.82], [1.39, 3.01, 15.82], [0.0, 4.51, 15.9], [0.0, 1.5, 15.9], [-4.63, 6.01, 15.99], [-1.39, 6.01, 15.99], [3.01, 3.01, 16.97], [0.0, 7.4, 17.95], [0.0, 10.64, 17.95], [-1.5, 6.01, 18.03], [-4.51, 6.01, 18.03], [3.01, 4.63, 18.11], [-3.01, 7.4, 18.11], [0.0, 3.01, 19.09], [-4.39, 6.01, 20.07], [-1.62, 6.01, 20.07], [-3.01, 7.52, 20.16], [3.01, 4.51, 20.16], [-1.62, 9.02, 20.24], [1.62, 3.01, 20.24], [0.0, 0.0, 21.22], [3.01, 4.39, 22.2], [-3.01, 7.63, 22.2], [1.5, 3.01, 22.28], [-1.5, 9.02, 22.28], [0.0, 1.62, 22.36], [0.0, 4.39, 22.36], [-3.01, 6.01, 23.35], [-1.39, 9.02, 24.33], [1.39, 3.01, 24.33], [0.0, 10.53, 24.41], [0.0, 1.5, 24.41], [-4.63, 6.01, 24.49], [-1.39, 6.01, 24.49], [3.01, 3.0, 25.47], [0.01, 7.38, 26.45], [-0.01, 10.62, 26.45], [-1.51, 6.02, 26.51], [-4.52, 5.98, 26.52], [3.01, 4.64, 26.67], [-3.04, 7.37, 26.52], [0.06, 3.01, 27.51], [-4.43, 5.94, 28.58], [-1.65, 6.08, 28.51], [-3.11, 7.52, 28.58], [3.0, 4.44, 28.67], [-1.66, 8.97, 28.56], [1.64, 3.01, 28.57], [0.01, 11.47, 29.62], [-3.06, 7.54, 30.46], [-1.45, 8.56, 30.61], [-0.47, 5.42, 31.02], [1.67, 9.45, 7.16], [0.31, 10.64, 7.51], [4.83, 5.68, 7.62], [2.68, 8.94, 8.61], [-0.01, 1.28, 9.54], [0.01, 4.56, 9.5], [4.53, 5.96, 9.49], [1.45, 5.94, 9.53], [-3.02, 4.58, 9.64], [2.98, 7.33, 9.58], [-0.02, 8.86, 10.62], [1.64, 6.02, 11.59], [4.38, 6.02, 11.59], [3.0, 7.51, 11.65], [-3.01, 4.51, 11.66], [-1.64, 3.0, 11.74], [1.62, 9.02, 11.74], [-0.01, 6.01, 12.71], [-3.01, 4.39, 13.69], [3.01, 7.63, 13.69], [1.5, 9.02, 13.78], [-1.5, 3.01, 13.78], [0.0, 7.63, 13.86], [0.0, 10.41, 13.86], [3.01, 6.01, 14.84], [-1.39, 3.01, 15.82], [1.39, 9.02, 15.82], [0.0, 10.53, 15.9], [0.0, 7.52, 15.9], [1.39, 6.01, 15.99], [4.63, 6.01, 15.99], [-3.01, 3.01, 16.97], [0.0, 1.39, 17.95], [0.0, 4.63, 17.95], [4.51, 6.01, 18.03], [1.5, 6.01, 18.03], [-3.01, 4.63, 18.11], [3.01, 7.4, 18.11], [0.0, 9.02, 19.09], [1.62, 6.01, 20.07], [4.39, 6.01, 20.07], [3.01, 7.52, 20.16], [-3.01, 4.51, 20.16], [-1.62, 3.01, 20.24], [1.62, 9.02, 20.24], [0.0, 6.01, 21.22], [-3.01, 4.39, 22.2], [3.01, 7.63, 22.2], [1.5, 9.02, 22.28], [-1.5, 3.01, 22.28], [0.0, 7.63, 22.36], [0.0, 10.41, 22.36], [3.01, 6.01, 23.35], [-1.39, 3.01, 24.33], [1.39, 9.02, 24.33], [0.0, 4.51, 24.41], [0.0, 7.52, 24.41], [1.39, 6.01, 24.49], [4.63, 6.01, 24.49], [3.01, 8.99, 25.51], [-0.0, 1.35, 26.43], [0.01, 4.66, 26.43], [4.52, 5.99, 26.56], [1.52, 6.03, 26.56], [-3.0, 4.62, 26.64], [3.04, 7.39, 26.71], [0.13, 8.99, 27.59], [1.68, 6.09, 28.61], [4.47, 5.93, 28.62], [3.17, 7.56, 28.74], [-2.94, 4.48, 28.68], [-1.52, 3.06, 28.65], [1.8, 8.97, 28.57], [-0.01, 6.46, 29.49], [3.76, 7.87, 30.84], [-1.28, 3.59, 30.78], [0.22, 9.68, 30.47], [2.04, 2.67, 43.17], [-2.77, 6.28, 42.34], [2.64, 4.48, 40.12], [-2.17, 8.09, 39.0], [2.04, 2.66, 36.8], [-2.71, 6.23, 35.8], [2.74, 4.39, 33.55], [-1.84, 7.93, 33.03], [-0.37, 7.48, 43.17], [0.84, 5.07, 42.34], [0.24, 9.29, 40.12], [1.44, 6.88, 39.0], [-0.3, 7.55, 36.85], [0.81, 5.07, 35.62], [0.55, 9.15, 32.3], [1.73, 6.58, 32.07], [3.24, 6.28, 43.17], [-1.57, 9.89, 42.34], [3.85, 8.09, 40.12], [5.05, 5.68, 39.0], [3.22, 6.36, 36.8], [-1.59, 9.97, 35.81], [-2.08, 2.16, 32.87], [5.16, 5.65, 32.41], [0.84, 11.09, 43.17], [2.04, 8.68, 42.34], [-4.57, 6.88, 40.12], [-3.37, 4.48, 39.0], [0.86, 11.11, 36.81], [2.05, 8.72, 35.38], [-4.43, 6.72, 33.58], [-3.33, 4.82, 31.68], [-1.57, 3.87, 43.17], [-0.36, 1.47, 42.34], [-0.96, 5.68, 40.12], [0.24, 3.27, 39.0], [-1.58, 3.8, 36.78], [-0.37, 1.46, 35.58], [-0.72, 5.26, 32.98], [0.93, 2.88, 31.93]], "largest_force_eV_per_A": 0.049}, "notes_on_the_results": {"warnings": ["Alone, the slab of ZnRh₂O₄ has states deep in its gap, as a face that isn't fully reconstructed does. Its bare levels, the dipole and the work may therefore be far from a real surface's, and so may the line-up where the crystals hardly bond.", "The joined cell has rearranged, moving an atom of Zr in ZrTe by 1.3 Å, and another search could end elsewhere."]}, "run_times": ["structure search with the learned potential PET-MAD and D3 (194 atoms): 323 s on 16 vCPUs (Intel Xeon).", "r²SCAN+rVV10 potentials and edges of a bulk crystal in our DFT code (14 atoms): 10 s on 16 vCPUs (AMD EPYC).", "HSE06 band edges of a bulk crystal in our DFT code (14 atoms): 31 s on 16 vCPUs (Intel Xeon).", "r²SCAN+rVV10 relaxation of a slab in our DFT code, 2 runs (154 to 194 atoms): 211 to 783 s each on 16 vCPUs (Intel Xeon).", "r²SCAN+rVV10 single point of a slab in our DFT code (194 atoms): 691 s on 60 vCPUs (Intel Xeon).", "r²SCAN+rVV10 single point of a slab in our DFT code (154 atoms): 182 s on 16 vCPUs (Intel Xeon).", "r²SCAN+rVV10 relaxation of a slab in our DFT code (40 atoms): 124 s on 16 vCPUs (Intel Xeon).", "r²SCAN+rVV10 single point of a slab in our DFT code (40 atoms): 157 s on 16 vCPUs (Intel Xeon)."]}